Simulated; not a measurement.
{"formula": "Mg3CrN3", "space_group": "Cmcm", "property": "magnetic ground state among collinear orders", "method": {"name": "r²SCAN", "program": "dft", "known_error": "On insulators without a U in our tests, it told rightly whether a magnet has a net moment or is an antiferromagnet in 124 of 135, missed measured ordered moments by 0.4 μB on average, and gave an order to 9 of 22 that really have none. Its competing phases and elements may have used one too. Put on one zero, their energies agreed within 0.13 meV per atom in nine of ten, but about one magnetic run in fifty ended in another state."}, "notes": ["The moments are spins alone, and a site's is that within a sphere whose radius is about 0.4 of its atom's shortest bond.", "A label such as N1 counts that element's sites, in the structure's order."], "caution": "Some of these results are doubtful; see the notes after them.", "values": {"magnetic_order": "antiferromagnetic", "kind_of_order_is_decided_in_this_method": true, "net_moment_μB_per_formula_unit": 0.0, "site_moments_μB": {"Cr": [0.76, -0.76], "N1": [0.05, -0.05], "N2": [0.04, -0.04]}, "list_of_orders": [{"order": "the ground state's order (spins opposed in all of the Cr–Cr pairs at 4.20 Å, none at 4.62 Å and all at 6.17 Å)", "energy_meV_per_magnetic_atom": -9.2}, {"order": "spins opposed in all of the Cr–Cr pairs at 4.20 Å, all at 4.62 Å and none at 6.17 Å", "energy_meV_per_magnetic_atom": -8.9}, {"order": "spins opposed in none of the Cr–Cr pairs at 4.20 Å, half at 4.62 Å and half at 6.17 Å", "energy_meV_per_magnetic_atom": -8.5}, {"order": "spins opposed in half of the Cr–Cr pairs at 4.20 Å, half at 4.62 Å and all at 6.17 Å", "energy_meV_per_magnetic_atom": -4.8}, {"order": "parallel spins", "energy_meV_per_magnetic_atom": 0}]}, "structure": {"cell": {"a": 7.782, "b": 9.558, "c": 4.365}, "sites": [["Mg", "4c", 0, 0.1046, 0.25], ["Mg", "8g", 0.2251, 0.387, 0.25], ["Cr", "4c", 0, 0.6875, 0.25], ["N", "4c", 0, 0.8793, 0.25], ["N", "8g", 0.2066, 0.6167, 0.25]], "relaxed_in": "r²SCAN", "starting_structure": "a guess, made by putting other elements into another crystal's structure, and relaxing or resizing it with learned potentials"}, "ground_state": {"method": "r²SCAN", "program": "dft", "energy_above_hull_meV_per_atom": 88}, "notes_on_the_results": {"notes": ["By their coarse meshes of k-points, the list's energies can be several meV off.", "Learned potentials relaxed some other structures of this formula and put them higher, and DFT didn't calculate them, so one may still be lower.", "Spins are opposed in all of the Cr–Cr pairs at 4.20 Å and in none at 4.37 Å. The spins form alternating (101) layers, 1.9 Å apart.", "This is the lowest state found from 15 collinear starts. The list's distances and energies, per Cr, are from rougher runs with fewer k-points, on the structure relaxed from parallel spins. With the two compared states relaxed and with the full k-points, this state lies 9.3 meV per Cr below parallel spins. The list leaves out further states, from −4.5 up.", "Without a U, the gap in r²SCAN of a compound with moments on an open d shell can be several times too narrow."]}}